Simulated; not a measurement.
{"material": "LaAs", "space_group": "Fm-3m (225)", "method": "Plane-wave PAW DFT, on a perfect, fully ordered crystal, which may really be disordered, or stable only at another pressure or temperature. The main method, r²SCAN, relaxed it at 0 K within its space group, and searched its primitive cell for a lower electronic or magnetic state.", "no_result": "In r²SCAN it has a gap, of 0.078 eV on its k-mesh, and no Fermi surface was found, so no Hall coefficient was calculated.", "structure_in_r²SCAN": {"conventional_cell": {"lengths_A": [6.2014, 6.2014, 6.2014], "angles_deg": [90.0, 90.0, 90.0]}, "primitive_vectors_A": [[0.0, 3.1007, 3.1007], [3.1007, 0.0, 3.1007], [3.1007, 3.1007, 0.0]], "fractional_sites": [["La", 0.0, 0.0, 0.0], ["As", 0.5, 0.5, 0.5]]}, "run_times": ["r²SCAN relaxation of the crystal, with a search for lower electronic states, in the DFT code (2 atoms): 20 s on 32 vCPUs (AMD EPYC 9755).", "r²SCAN Fermi sheets at 0 K, with their orbits in a magnetic field, in the DFT code (2 atoms): 6 s on 16 vCPUs (Intel Xeon)."]}